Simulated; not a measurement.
{"series": "Thermal ALD from Ru(acac)2(CO)2 and O2", "what_changes": "the film or its face", "about": "These values are gathered from the members' own records, and the series may have further members that aren't given here. A pair of members is compared in the methods that have both. The methods disagree on it if two put it in opposite orders, each by more than any stated margin, and it's otherwise too close to tell if one is within that margin. Signs are counted likewise. A percentage is null where the mean size is within the margin. Agreement between methods doesn't show that they're right.", "quantities": [{"quantity": "the lowest temperature at which the film grows, limited or not, in K", "methods_and_checks": ["Our own mean-field simulations of thermal ALD on one face of the film, every 25 °C from 50 to 650 °C, with rate constants from plane-wave DFT: rev-vdW-DF2's structures and vibrations, and each functional's single points. Doses are 10 Pa of the precursor for 2 s and 100 Pa of each co-reactant for 10 s. optB88-vdW is close kin to rev-vdW-DF2, and RPBE has no dispersion, which can give a molecule a false barrier to landing. The model has only the film's own surface and buries free carbon only where a quantity says so, so it can miss the decomposition that ends a real window. It assumes that by-products never return, so that an uphill cycle can run, that a dose of Si or B limits itself, and that just one layer of a compound film can react in a cycle, and mixes freely. It also assumes that H and a co-reactant's own species don't crowd the precursor's, though in DFT's layers they do. Many windows rest on that, so a note gives rev-vdW-DF2's value with shared crowding where it differs. Each cycle has its own list of steps, whose choice can change a carbon-bearing precursor's growth hundreds of times, and decide whether there is any. A full layer can jam, since a step's products need their whole size in it, which can give a false lack of growth. Growth can be very sensitive to those sizes: making one residue 7% smaller cut one cycle's a hundredfold, and giving fragments that differ only in H their own sizes, in place of one, moved some onsets by over 200 K, in several functionals alike. Growth counts as the film's where it's near its composition, the precursor doesn't go on depositing with its residues, and no one foreign solid stays favoured, with over one atom a nm² of its foreign elements on the face, through all the doses (in unlimited growth, the precursor's) of the last cycle, or of most of the last ones where they swing. One usually is after some dose, so a real film may be impure. Growth doesn't count as self-limited where a longer dose of the precursor, or of a co-reactant with Al or Zn, was found to raise the deposit steeply, to several layers. All four functionals put every checked deposition from a halide, a carbonyl or RuO4 too far uphill, by about half of its enthalpy's mean size, so a lack of growth, or etching, may be false even where they agree. This model missed our pass mark against published processes (70% of each outcome right, and temperatures within 50 K, better than guessing their median and 75% in order). So did an earlier version, whose cases guided its changes. It ran at its own doses, on flat faces, and is fitted to no case, but wasn't built blind to any. Growth counted, self-limited or not, at any temperature that the paper tried, unless one foreign solid stayed favoured. The figures are rev-vdW-DF2's. Its new cases are too few for a pass. Of 6 processes that grew the metal, it grew it in 3, but all of those are just old cases with one more dose. In 6 that grew an oxide or a nitride, it grew no metal, but nothing else either. For 7 precursors, its temperatures of decomposition were a mean 219 K from the published ones (42% of the absolute temperature; +162 K with its sign), or 120 K (23%; +40 K) if their carbon can become graphite, against 85 K for guessing their median. Many of the published ones are only upper bounds, and one is disputed. On the old cases, which are no test of the changes, it grew the metal in 19 of the 24 that did (RPBE in 4, and rev-vdW-DF2 in 2 if every adsorbate crowds every other), and wrongly in 3 of the 11 that didn't. It was off by 78 K (16%; +58 K) in 18 lowest reported temperatures of growth, against 47 K for guessing, and by 267 K (50%; +255 K) in 8 of decomposition, or 126 K (24%; +37 K) with graphite, against 86 K. Temperatures outside 50 to 650 °C count as those ends, and without graphite 9 of the 15 precursors didn't decompose below 650 °C. Most of the processes that grew the metal burn the ligands of Ru, Rh or Ir, and none confirms the model's growth from a chloride, or of a silicide or an aluminide. The model also missed our pass mark on published processes for Co, Cu, Ni, Pt, W and four nitrides, with no silicide or aluminide among them. They were listed beforehand, but the model was then changed after runs on closely related cycles, and a few weren't calculated. In rev-vdW-DF2 it grew the metal in 13 of 15 that did (7 if every adsorbate crowds every other, and 4 in RPBE), though two of those were only a Cu precursor's own decomposition. The count stayed at 13 until more of nitrogen's steps were added, which made it 14, but that came after these results had been seen, so the gain is no test. It grew the metal in just 2 of 12 more that had been set aside as poorer tests. It grew a conducting nitride in 2 of 10 that did, and only from 450 °C. Of 28 that gave an oxide, another nitride or nothing, it wrongly grew the conductor in 11 (4 with that crowding), and nothing in 14. With O₂ or O₃ as the only co-reactant, all 12 processes of Co, Cu, Ni and W really gave oxides, but it gave the metal in 7. It was off by a mean 122 K (23% of the absolute temperature; +89 K with its sign) in 11 lowest reported temperatures of growth, most of all on the nitrides, against 79 K for guessing their median. In 11 temperatures of decomposition, many only bounds and none on Cu or Ni, it was off by 264 K (51%; +264 K), or 135 K (26%; +84 K) with graphite, against 66 K. Those figures count as 650 °C the 2 that didn't grow below that, and the 7 that didn't decompose (1 with graphite)."], "members": [{"member": "Ru(0001)", "note": "None up to 923 K in RPBE. With shared crowding, none. The cycles already deposit from 398 K in r²SCAN+rVV10 (solid RuO2), and only the favouring of that solid keeps this from counting. How much of it would form wasn't calculated. At 250 °C rev-vdW-DF2 favours solid C after Ru(acac)2(CO)2, by 0.85 eV an atom; and RuO2 after O2, by 0.72 eV an atom. The model keeps such atoms on top, for another dose to remove, so a real film may be less pure, or that solid. The precursor's carbon has no sink in the model's main runs, so any that stays shuts the face, and limits the growth by assumption. A lack of deposition by the precursor alone, or a window's upper end, is therefore no sign that it's stable. In the other limit, if its carbon can also become graphite with no barrier, which may be too easy, the precursor alone first goes on depositing at 175 °C in rev-vdW-DF2. Only bare C atoms and chains become graphite, so any other fragments can jam the face, and delay that by over 100 K. RuO2 leaves as fast as its vapour pressure in the model allows at 500 °C in RPBE. That rate is an upper bound, and the pressure can be several powers of ten off, so any etching, onset or end of growth there is unsure. Up to 400 °C the film is etched as RuO4 in only some functionals (350 to 400 °C in RPBE), so that may be their error.", "rev-vdW-DF2": 373.0, "r²SCAN+rVV10": 423.0, "optB88-vdW": 423.0}, {"member": "Ru(10-11)", "note": "None up to 923 K in RPBE. With shared crowding, none. At 275 °C rev-vdW-DF2 favours solid C after Ru(acac)2(CO)2, by 0.64 eV an atom; and RuO2 after O2, by 0.70 eV an atom. The model keeps such atoms on top, for another dose to remove, so a real film may be less pure, or that solid. As the precursor lands, a ligand already lets go of much of its hold on the metal, so its binding includes that, and its first barriers aren't those of the whole molecule. Whether a search finds such a form is partly chance, and can make similar precursors' binding differ by over 2 eV. The precursor's carbon has no sink in the model's main runs, so any that stays shuts the face, and limits the growth by assumption. A lack of deposition by the precursor alone, or a window's upper end, is therefore no sign that it's stable. In the other limit, if its carbon can also become graphite with no barrier, which may be too easy, the precursor alone first goes on depositing at 150 °C in rev-vdW-DF2. Only bare C atoms and chains become graphite, so any other fragments can jam the face, and delay that by over 100 K. RuO3 leaves as fast as its vapour pressure in the model allows at 625 to 650 °C in r²SCAN+rVV10. That rate is an upper bound, and the pressure can be several powers of ten off, so any etching, onset or end of growth there is unsure. Up to 400 °C the film is etched as RuO4 in only some functionals (325 to 400 °C in RPBE), so that may be their error. Near or below the simulated amounts of O*, DFT's layers rebuild the face or react, so their saturation is unsure, and a real face may go on reacting.", "rev-vdW-DF2": 423.0, "r²SCAN+rVV10": 423.0, "optB88-vdW": 423.0}, {"member": "Ru(10-15)", "note": "With shared crowding, none. At 325 °C rev-vdW-DF2 favours solid C after Ru(acac)2(CO)2, by 0.51 eV an atom; and RuO2 after O2, by 0.66 eV an atom. The model keeps such atoms on top, for another dose to remove, so a real film may be less pure, or that solid. In the model all sites are alike, and each fragment and top has the best place that was found, so on this face every site can act as the step's edge, and the terraces have no paths of their own. The precursor's carbon has no sink in the model's main runs, so any that stays shuts the face, and limits the growth by assumption. A lack of deposition by the precursor alone, or a window's upper end, is therefore no sign that it's stable. In the other limit, if its carbon can also become graphite with no barrier, which may be too easy, the precursor alone first goes on depositing at 250 °C in rev-vdW-DF2. Only bare C atoms and chains become graphite, so any other fragments can jam the face, and delay that by over 100 K. RuO2 or RuO3 leaves as fast as its vapour pressure in the model allows at 550 to 650 °C in rev-vdW-DF2; 600 to 650 °C in r²SCAN+rVV10; 525 to 650 °C in optB88-vdW; 400 to 575 °C in RPBE. That rate is an upper bound, and the pressure can be several powers of ten off, so any etching, onset or end of growth there is unsure. Up to 400 °C the film is etched as RuO4 in only some functionals (250 to 400 °C in RPBE), so that may be their error. Near or below the simulated amounts of O*, DFT's layers rebuild the face or react, so their saturation is unsure, and a real face may go on reacting.", "rev-vdW-DF2": 498.0, "r²SCAN+rVV10": 448.0, "optB88-vdW": 498.0, "RPBE": 448.0}], "agreement": {"margin": 25.0, "all methods but RPBE": {"on_each_member's_sign": {"agree": 3, "disagree": 0}, "on_each_pair's_order": {"agree": 0, "disagree": 0, "too_close_to_tell": 3}}, "all methods": {"on_each_member's_sign": {"agree": 3, "disagree": 0}, "on_each_pair's_order": {"agree": 0, "disagree": 0, "too_close_to_tell": 3}}, "r²SCAN+rVV10 against rev-vdW-DF2": {"on_each_member's_sign": {"agree": 3, "disagree": 0}, "on_each_pair's_order": {"agree": 0, "disagree": 0, "too_close_to_tell": 3}, "mean_difference": 0.0, "mean_absolute_difference_as_percent_of_the_mean_size": 7.7, "mean_absolute_difference_in_changes_between_members_as_percent_of_their_mean_size": 80.0}, "optB88-vdW against rev-vdW-DF2": {"on_each_member's_sign": {"agree": 3, "disagree": 0}, "on_each_pair's_order": {"agree": 2, "disagree": 0, "too_close_to_tell": 1}, "mean_difference": 16.7, "mean_absolute_difference_as_percent_of_the_mean_size": 3.9, "mean_absolute_difference_in_changes_between_members_as_percent_of_their_mean_size": 40.0}}}, {"quantity": "the lowest temperature at which one dose of the precursor by itself leaves a C atom a nm² in broken ligands, in K", "methods_and_checks": ["Our own mean-field simulations of thermal ALD on one face of the film, every 25 °C from 50 to 650 °C, with rate constants from plane-wave DFT: rev-vdW-DF2's structures and vibrations, and each functional's single points. Doses are 10 Pa of the precursor for 2 s and 100 Pa of each co-reactant for 10 s. optB88-vdW is close kin to rev-vdW-DF2, and RPBE has no dispersion, which can give a molecule a false barrier to landing. The model has only the film's own surface and buries free carbon only where a quantity says so, so it can miss the decomposition that ends a real window. It assumes that by-products never return, so that an uphill cycle can run, that a dose of Si or B limits itself, and that just one layer of a compound film can react in a cycle, and mixes freely. It also assumes that H and a co-reactant's own species don't crowd the precursor's, though in DFT's layers they do. Many windows rest on that, so a note gives rev-vdW-DF2's value with shared crowding where it differs. Each cycle has its own list of steps, whose choice can change a carbon-bearing precursor's growth hundreds of times, and decide whether there is any. A full layer can jam, since a step's products need their whole size in it, which can give a false lack of growth. Growth can be very sensitive to those sizes: making one residue 7% smaller cut one cycle's a hundredfold, and giving fragments that differ only in H their own sizes, in place of one, moved some onsets by over 200 K, in several functionals alike. Growth counts as the film's where it's near its composition, the precursor doesn't go on depositing with its residues, and no one foreign solid stays favoured, with over one atom a nm² of its foreign elements on the face, through all the doses (in unlimited growth, the precursor's) of the last cycle, or of most of the last ones where they swing. One usually is after some dose, so a real film may be impure. Growth doesn't count as self-limited where a longer dose of the precursor, or of a co-reactant with Al or Zn, was found to raise the deposit steeply, to several layers. All four functionals put every checked deposition from a halide, a carbonyl or RuO4 too far uphill, by about half of its enthalpy's mean size, so a lack of growth, or etching, may be false even where they agree. This model missed our pass mark against published processes (70% of each outcome right, and temperatures within 50 K, better than guessing their median and 75% in order). So did an earlier version, whose cases guided its changes. It ran at its own doses, on flat faces, and is fitted to no case, but wasn't built blind to any. Growth counted, self-limited or not, at any temperature that the paper tried, unless one foreign solid stayed favoured. The figures are rev-vdW-DF2's. Its new cases are too few for a pass. Of 6 processes that grew the metal, it grew it in 3, but all of those are just old cases with one more dose. In 6 that grew an oxide or a nitride, it grew no metal, but nothing else either. For 7 precursors, its temperatures of decomposition were a mean 219 K from the published ones (42% of the absolute temperature; +162 K with its sign), or 120 K (23%; +40 K) if their carbon can become graphite, against 85 K for guessing their median. Many of the published ones are only upper bounds, and one is disputed. On the old cases, which are no test of the changes, it grew the metal in 19 of the 24 that did (RPBE in 4, and rev-vdW-DF2 in 2 if every adsorbate crowds every other), and wrongly in 3 of the 11 that didn't. It was off by 78 K (16%; +58 K) in 18 lowest reported temperatures of growth, against 47 K for guessing, and by 267 K (50%; +255 K) in 8 of decomposition, or 126 K (24%; +37 K) with graphite, against 86 K. Temperatures outside 50 to 650 °C count as those ends, and without graphite 9 of the 15 precursors didn't decompose below 650 °C. Most of the processes that grew the metal burn the ligands of Ru, Rh or Ir, and none confirms the model's growth from a chloride, or of a silicide or an aluminide. The model also missed our pass mark on published processes for Co, Cu, Ni, Pt, W and four nitrides, with no silicide or aluminide among them. They were listed beforehand, but the model was then changed after runs on closely related cycles, and a few weren't calculated. In rev-vdW-DF2 it grew the metal in 13 of 15 that did (7 if every adsorbate crowds every other, and 4 in RPBE), though two of those were only a Cu precursor's own decomposition. The count stayed at 13 until more of nitrogen's steps were added, which made it 14, but that came after these results had been seen, so the gain is no test. It grew the metal in just 2 of 12 more that had been set aside as poorer tests. It grew a conducting nitride in 2 of 10 that did, and only from 450 °C. Of 28 that gave an oxide, another nitride or nothing, it wrongly grew the conductor in 11 (4 with that crowding), and nothing in 14. With O₂ or O₃ as the only co-reactant, all 12 processes of Co, Cu, Ni and W really gave oxides, but it gave the metal in 7. It was off by a mean 122 K (23% of the absolute temperature; +89 K with its sign) in 11 lowest reported temperatures of growth, most of all on the nitrides, against 79 K for guessing their median. In 11 temperatures of decomposition, many only bounds and none on Cu or Ni, it was off by 264 K (51%; +264 K), or 135 K (26%; +84 K) with graphite, against 66 K. Those figures count as 650 °C the 2 that didn't grow below that, and the 7 that didn't decompose (1 with graphite)."], "members": [{"member": "Ru(0001)", "note": "None up to 923 K in RPBE. Perhaps lower in rev-vdW-DF2, r²SCAN+rVV10 and optB88-vdW. The precursor's carbon has no sink in the model's main runs, so any that stays shuts the face, and limits the growth by assumption. A lack of deposition by the precursor alone, or a window's upper end, is therefore no sign that it's stable. In the other limit, if its carbon can also become graphite with no barrier, which may be too easy, the precursor alone first goes on depositing at 175 °C in rev-vdW-DF2. Only bare C atoms and chains become graphite, so any other fragments can jam the face, and delay that by over 100 K.", "rev-vdW-DF2": 323.0, "r²SCAN+rVV10": 323.0, "optB88-vdW": 323.0}, {"member": "Ru(10-11)", "note": "Perhaps lower in rev-vdW-DF2, r²SCAN+rVV10, optB88-vdW and RPBE. As the precursor lands, a ligand already lets go of much of its hold on the metal, so its binding includes that, and its first barriers aren't those of the whole molecule. Whether a search finds such a form is partly chance, and can make similar precursors' binding differ by over 2 eV. The precursor's carbon has no sink in the model's main runs, so any that stays shuts the face, and limits the growth by assumption. A lack of deposition by the precursor alone, or a window's upper end, is therefore no sign that it's stable. In the other limit, if its carbon can also become graphite with no barrier, which may be too easy, the precursor alone first goes on depositing at 150 °C in rev-vdW-DF2. Only bare C atoms and chains become graphite, so any other fragments can jam the face, and delay that by over 100 K. Near or below the simulated amounts of O*, DFT's layers rebuild the face or react, so their saturation is unsure, and a real face may go on reacting.", "rev-vdW-DF2": 323.0, "r²SCAN+rVV10": 323.0, "optB88-vdW": 323.0, "RPBE": 323.0}, {"member": "Ru(10-15)", "note": "Perhaps lower in rev-vdW-DF2, r²SCAN+rVV10, optB88-vdW and RPBE. In the model all sites are alike, and each fragment and top has the best place that was found, so on this face every site can act as the step's edge, and the terraces have no paths of their own. The precursor's carbon has no sink in the model's main runs, so any that stays shuts the face, and limits the growth by assumption. A lack of deposition by the precursor alone, or a window's upper end, is therefore no sign that it's stable. In the other limit, if its carbon can also become graphite with no barrier, which may be too easy, the precursor alone first goes on depositing at 250 °C in rev-vdW-DF2. Only bare C atoms and chains become graphite, so any other fragments can jam the face, and delay that by over 100 K. Near or below the simulated amounts of O*, DFT's layers rebuild the face or react, so their saturation is unsure, and a real face may go on reacting.", "rev-vdW-DF2": 323.0, "r²SCAN+rVV10": 323.0, "optB88-vdW": 323.0, "RPBE": 323.0}], "agreement": {"margin": 25.0, "all methods but RPBE": {"on_each_member's_sign": {"agree": 3, "disagree": 0}, "on_each_pair's_order": {"agree": 0, "disagree": 0, "too_close_to_tell": 3}}, "all methods": {"on_each_member's_sign": {"agree": 3, "disagree": 0}, "on_each_pair's_order": {"agree": 0, "disagree": 0, "too_close_to_tell": 3}}, "r²SCAN+rVV10 against rev-vdW-DF2": {"on_each_member's_sign": {"agree": 3, "disagree": 0}, "on_each_pair's_order": {"agree": 0, "disagree": 0, "too_close_to_tell": 3}, "mean_difference": 0.0, "mean_absolute_difference_as_percent_of_the_mean_size": 0.0, "mean_absolute_difference_in_changes_between_members_as_percent_of_their_mean_size": null}, "optB88-vdW against rev-vdW-DF2": {"on_each_member's_sign": {"agree": 3, "disagree": 0}, "on_each_pair's_order": {"agree": 0, "disagree": 0, "too_close_to_tell": 3}, "mean_difference": 0.0, "mean_absolute_difference_as_percent_of_the_mean_size": 0.0, "mean_absolute_difference_in_changes_between_members_as_percent_of_their_mean_size": null}, "RPBE against rev-vdW-DF2": {"on_each_member's_sign": {"agree": 2, "disagree": 0}, "on_each_pair's_order": {"agree": 0, "disagree": 0, "too_close_to_tell": 1}, "mean_difference": 0.0, "mean_absolute_difference_as_percent_of_the_mean_size": 0.0, "mean_absolute_difference_in_changes_between_members_as_percent_of_their_mean_size": null}}}, {"quantity": "the lowest temperature at which the precursor by itself goes on depositing if its carbon can also become graphite with no barrier, in K", "methods_and_checks": ["Our own mean-field simulations of thermal ALD on one face of the film, every 25 °C from 50 to 650 °C, with rate constants from plane-wave DFT: rev-vdW-DF2's structures and vibrations, and each functional's single points. Doses are 10 Pa of the precursor for 2 s and 100 Pa of each co-reactant for 10 s. optB88-vdW is close kin to rev-vdW-DF2, and RPBE has no dispersion, which can give a molecule a false barrier to landing. The model has only the film's own surface and buries free carbon only where a quantity says so, so it can miss the decomposition that ends a real window. It assumes that by-products never return, so that an uphill cycle can run, that a dose of Si or B limits itself, and that just one layer of a compound film can react in a cycle, and mixes freely. It also assumes that H and a co-reactant's own species don't crowd the precursor's, though in DFT's layers they do. Many windows rest on that, so a note gives rev-vdW-DF2's value with shared crowding where it differs. Each cycle has its own list of steps, whose choice can change a carbon-bearing precursor's growth hundreds of times, and decide whether there is any. A full layer can jam, since a step's products need their whole size in it, which can give a false lack of growth. Growth can be very sensitive to those sizes: making one residue 7% smaller cut one cycle's a hundredfold, and giving fragments that differ only in H their own sizes, in place of one, moved some onsets by over 200 K, in several functionals alike. Growth counts as the film's where it's near its composition, the precursor doesn't go on depositing with its residues, and no one foreign solid stays favoured, with over one atom a nm² of its foreign elements on the face, through all the doses (in unlimited growth, the precursor's) of the last cycle, or of most of the last ones where they swing. One usually is after some dose, so a real film may be impure. Growth doesn't count as self-limited where a longer dose of the precursor, or of a co-reactant with Al or Zn, was found to raise the deposit steeply, to several layers. All four functionals put every checked deposition from a halide, a carbonyl or RuO4 too far uphill, by about half of its enthalpy's mean size, so a lack of growth, or etching, may be false even where they agree. This model missed our pass mark against published processes (70% of each outcome right, and temperatures within 50 K, better than guessing their median and 75% in order). So did an earlier version, whose cases guided its changes. It ran at its own doses, on flat faces, and is fitted to no case, but wasn't built blind to any. Growth counted, self-limited or not, at any temperature that the paper tried, unless one foreign solid stayed favoured. The figures are rev-vdW-DF2's. Its new cases are too few for a pass. Of 6 processes that grew the metal, it grew it in 3, but all of those are just old cases with one more dose. In 6 that grew an oxide or a nitride, it grew no metal, but nothing else either. For 7 precursors, its temperatures of decomposition were a mean 219 K from the published ones (42% of the absolute temperature; +162 K with its sign), or 120 K (23%; +40 K) if their carbon can become graphite, against 85 K for guessing their median. Many of the published ones are only upper bounds, and one is disputed. On the old cases, which are no test of the changes, it grew the metal in 19 of the 24 that did (RPBE in 4, and rev-vdW-DF2 in 2 if every adsorbate crowds every other), and wrongly in 3 of the 11 that didn't. It was off by 78 K (16%; +58 K) in 18 lowest reported temperatures of growth, against 47 K for guessing, and by 267 K (50%; +255 K) in 8 of decomposition, or 126 K (24%; +37 K) with graphite, against 86 K. Temperatures outside 50 to 650 °C count as those ends, and without graphite 9 of the 15 precursors didn't decompose below 650 °C. Most of the processes that grew the metal burn the ligands of Ru, Rh or Ir, and none confirms the model's growth from a chloride, or of a silicide or an aluminide. The model also missed our pass mark on published processes for Co, Cu, Ni, Pt, W and four nitrides, with no silicide or aluminide among them. They were listed beforehand, but the model was then changed after runs on closely related cycles, and a few weren't calculated. In rev-vdW-DF2 it grew the metal in 13 of 15 that did (7 if every adsorbate crowds every other, and 4 in RPBE), though two of those were only a Cu precursor's own decomposition. The count stayed at 13 until more of nitrogen's steps were added, which made it 14, but that came after these results had been seen, so the gain is no test. It grew the metal in just 2 of 12 more that had been set aside as poorer tests. It grew a conducting nitride in 2 of 10 that did, and only from 450 °C. Of 28 that gave an oxide, another nitride or nothing, it wrongly grew the conductor in 11 (4 with that crowding), and nothing in 14. With O₂ or O₃ as the only co-reactant, all 12 processes of Co, Cu, Ni and W really gave oxides, but it gave the metal in 7. It was off by a mean 122 K (23% of the absolute temperature; +89 K with its sign) in 11 lowest reported temperatures of growth, most of all on the nitrides, against 79 K for guessing their median. In 11 temperatures of decomposition, many only bounds and none on Cu or Ni, it was off by 264 K (51%; +264 K), or 135 K (26%; +84 K) with graphite, against 66 K. Those figures count as 650 °C the 2 that didn't grow below that, and the 7 that didn't decompose (1 with graphite)."], "members": [{"member": "Ru(0001)", "note": "No temperature can be given in RPBE. The precursor's carbon has no sink in the model's main runs, so any that stays shuts the face, and limits the growth by assumption. A lack of deposition by the precursor alone, or a window's upper end, is therefore no sign that it's stable. In the other limit, if its carbon can also become graphite with no barrier, which may be too easy, the precursor alone first goes on depositing at 175 °C in rev-vdW-DF2. Only bare C atoms and chains become graphite, so any other fragments can jam the face, and delay that by over 100 K.", "rev-vdW-DF2": 448.0, "r²SCAN+rVV10": 473.0, "optB88-vdW": 423.0}, {"member": "Ru(10-11)", "note": "No temperature can be given in RPBE. With shared crowding, 398 K. As the precursor lands, a ligand already lets go of much of its hold on the metal, so its binding includes that, and its first barriers aren't those of the whole molecule. Whether a search finds such a form is partly chance, and can make similar precursors' binding differ by over 2 eV. The precursor's carbon has no sink in the model's main runs, so any that stays shuts the face, and limits the growth by assumption. A lack of deposition by the precursor alone, or a window's upper end, is therefore no sign that it's stable. In the other limit, if its carbon can also become graphite with no barrier, which may be too easy, the precursor alone first goes on depositing at 150 °C in rev-vdW-DF2. Only bare C atoms and chains become graphite, so any other fragments can jam the face, and delay that by over 100 K. Near or below the simulated amounts of O*, DFT's layers rebuild the face or react, so their saturation is unsure, and a real face may go on reacting.", "rev-vdW-DF2": 423.0, "r²SCAN+rVV10": 448.0, "optB88-vdW": 423.0}, {"member": "Ru(10-15)", "note": "No temperature can be given in RPBE. With shared crowding, 548 K. In the model all sites are alike, and each fragment and top has the best place that was found, so on this face every site can act as the step's edge, and the terraces have no paths of their own. The precursor's carbon has no sink in the model's main runs, so any that stays shuts the face, and limits the growth by assumption. A lack of deposition by the precursor alone, or a window's upper end, is therefore no sign that it's stable. In the other limit, if its carbon can also become graphite with no barrier, which may be too easy, the precursor alone first goes on depositing at 250 °C in rev-vdW-DF2. Only bare C atoms and chains become graphite, so any other fragments can jam the face, and delay that by over 100 K. Near or below the simulated amounts of O*, DFT's layers rebuild the face or react, so their saturation is unsure, and a real face may go on reacting.", "rev-vdW-DF2": 523.0, "r²SCAN+rVV10": 548.0, "optB88-vdW": 523.0}], "agreement": {"margin": 25.0, "all methods": {"on_each_member's_sign": {"agree": 3, "disagree": 0}, "on_each_pair's_order": {"agree": 2, "disagree": 0, "too_close_to_tell": 1}}, "r²SCAN+rVV10 against rev-vdW-DF2": {"on_each_member's_sign": {"agree": 3, "disagree": 0}, "on_each_pair's_order": {"agree": 2, "disagree": 0, "too_close_to_tell": 1}, "mean_difference": 25.0, "mean_absolute_difference_as_percent_of_the_mean_size": 5.4, "mean_absolute_difference_in_changes_between_members_as_percent_of_their_mean_size": 0.0}, "optB88-vdW against rev-vdW-DF2": {"on_each_member's_sign": {"agree": 3, "disagree": 0}, "on_each_pair's_order": {"agree": 2, "disagree": 0, "too_close_to_tell": 1}, "mean_difference": -8.33, "mean_absolute_difference_as_percent_of_the_mean_size": 1.8, "mean_absolute_difference_in_changes_between_members_as_percent_of_their_mean_size": 25.0}}}, {"quantity": "the width of the film's window of self-limited growth up to 400 °C, in K (25 for each temperature in it)", "methods_and_checks": ["Our own mean-field simulations of thermal ALD on one face of the film, every 25 °C from 50 to 650 °C, with rate constants from plane-wave DFT: rev-vdW-DF2's structures and vibrations, and each functional's single points. Doses are 10 Pa of the precursor for 2 s and 100 Pa of each co-reactant for 10 s. optB88-vdW is close kin to rev-vdW-DF2, and RPBE has no dispersion, which can give a molecule a false barrier to landing. The model has only the film's own surface and buries free carbon only where a quantity says so, so it can miss the decomposition that ends a real window. It assumes that by-products never return, so that an uphill cycle can run, that a dose of Si or B limits itself, and that just one layer of a compound film can react in a cycle, and mixes freely. It also assumes that H and a co-reactant's own species don't crowd the precursor's, though in DFT's layers they do. Many windows rest on that, so a note gives rev-vdW-DF2's value with shared crowding where it differs. Each cycle has its own list of steps, whose choice can change a carbon-bearing precursor's growth hundreds of times, and decide whether there is any. A full layer can jam, since a step's products need their whole size in it, which can give a false lack of growth. Growth can be very sensitive to those sizes: making one residue 7% smaller cut one cycle's a hundredfold, and giving fragments that differ only in H their own sizes, in place of one, moved some onsets by over 200 K, in several functionals alike. Growth counts as the film's where it's near its composition, the precursor doesn't go on depositing with its residues, and no one foreign solid stays favoured, with over one atom a nm² of its foreign elements on the face, through all the doses (in unlimited growth, the precursor's) of the last cycle, or of most of the last ones where they swing. One usually is after some dose, so a real film may be impure. Growth doesn't count as self-limited where a longer dose of the precursor, or of a co-reactant with Al or Zn, was found to raise the deposit steeply, to several layers. All four functionals put every checked deposition from a halide, a carbonyl or RuO4 too far uphill, by about half of its enthalpy's mean size, so a lack of growth, or etching, may be false even where they agree. This model missed our pass mark against published processes (70% of each outcome right, and temperatures within 50 K, better than guessing their median and 75% in order). So did an earlier version, whose cases guided its changes. It ran at its own doses, on flat faces, and is fitted to no case, but wasn't built blind to any. Growth counted, self-limited or not, at any temperature that the paper tried, unless one foreign solid stayed favoured. The figures are rev-vdW-DF2's. Its new cases are too few for a pass. Of 6 processes that grew the metal, it grew it in 3, but all of those are just old cases with one more dose. In 6 that grew an oxide or a nitride, it grew no metal, but nothing else either. For 7 precursors, its temperatures of decomposition were a mean 219 K from the published ones (42% of the absolute temperature; +162 K with its sign), or 120 K (23%; +40 K) if their carbon can become graphite, against 85 K for guessing their median. Many of the published ones are only upper bounds, and one is disputed. On the old cases, which are no test of the changes, it grew the metal in 19 of the 24 that did (RPBE in 4, and rev-vdW-DF2 in 2 if every adsorbate crowds every other), and wrongly in 3 of the 11 that didn't. It was off by 78 K (16%; +58 K) in 18 lowest reported temperatures of growth, against 47 K for guessing, and by 267 K (50%; +255 K) in 8 of decomposition, or 126 K (24%; +37 K) with graphite, against 86 K. Temperatures outside 50 to 650 °C count as those ends, and without graphite 9 of the 15 precursors didn't decompose below 650 °C. Most of the processes that grew the metal burn the ligands of Ru, Rh or Ir, and none confirms the model's growth from a chloride, or of a silicide or an aluminide. The model also missed our pass mark on published processes for Co, Cu, Ni, Pt, W and four nitrides, with no silicide or aluminide among them. They were listed beforehand, but the model was then changed after runs on closely related cycles, and a few weren't calculated. In rev-vdW-DF2 it grew the metal in 13 of 15 that did (7 if every adsorbate crowds every other, and 4 in RPBE), though two of those were only a Cu precursor's own decomposition. The count stayed at 13 until more of nitrogen's steps were added, which made it 14, but that came after these results had been seen, so the gain is no test. It grew the metal in just 2 of 12 more that had been set aside as poorer tests. It grew a conducting nitride in 2 of 10 that did, and only from 450 °C. Of 28 that gave an oxide, another nitride or nothing, it wrongly grew the conductor in 11 (4 with that crowding), and nothing in 14. With O₂ or O₃ as the only co-reactant, all 12 processes of Co, Cu, Ni and W really gave oxides, but it gave the metal in 7. It was off by a mean 122 K (23% of the absolute temperature; +89 K with its sign) in 11 lowest reported temperatures of growth, most of all on the nitrides, against 79 K for guessing their median. In 11 temperatures of decomposition, many only bounds and none on Cu or Ni, it was off by 264 K (51%; +264 K), or 135 K (26%; +84 K) with graphite, against 66 K. Those figures count as 650 °C the 2 that didn't grow below that, and the 7 that didn't decompose (1 with graphite)."], "members": [{"member": "Ru(0001)", "note": "With shared crowding, 0 K. The precursor's own deposition leaves 100 K of rev-vdW-DF2's window if its carbon can also become graphite with no barrier. At 250 °C rev-vdW-DF2 favours solid C after Ru(acac)2(CO)2, by 0.85 eV an atom; and RuO2 after O2, by 0.72 eV an atom. The model keeps such atoms on top, for another dose to remove, so a real film may be less pure, or that solid. The precursor's carbon has no sink in the model's main runs, so any that stays shuts the face, and limits the growth by assumption. A lack of deposition by the precursor alone, or a window's upper end, is therefore no sign that it's stable. In the other limit, if its carbon can also become graphite with no barrier, which may be too easy, the precursor alone first goes on depositing at 175 °C in rev-vdW-DF2. Only bare C atoms and chains become graphite, so any other fragments can jam the face, and delay that by over 100 K. RuO2 leaves as fast as its vapour pressure in the model allows at 500 °C in RPBE. That rate is an upper bound, and the pressure can be several powers of ten off, so any etching, onset or end of growth there is unsure. Up to 400 °C the film is etched as RuO4 in only some functionals (350 to 400 °C in RPBE), so that may be their error.", "rev-vdW-DF2": 325.0, "r²SCAN+rVV10": 275.0, "optB88-vdW": 275.0, "RPBE": 0.0}, {"member": "Ru(10-11)", "note": "With shared crowding, 0 K. The precursor's own deposition leaves 0 K of rev-vdW-DF2's window if its carbon can also become graphite with no barrier. At 275 °C rev-vdW-DF2 favours solid C after Ru(acac)2(CO)2, by 0.64 eV an atom; and RuO2 after O2, by 0.70 eV an atom. The model keeps such atoms on top, for another dose to remove, so a real film may be less pure, or that solid. As the precursor lands, a ligand already lets go of much of its hold on the metal, so its binding includes that, and its first barriers aren't those of the whole molecule. Whether a search finds such a form is partly chance, and can make similar precursors' binding differ by over 2 eV. The precursor's carbon has no sink in the model's main runs, so any that stays shuts the face, and limits the growth by assumption. A lack of deposition by the precursor alone, or a window's upper end, is therefore no sign that it's stable. In the other limit, if its carbon can also become graphite with no barrier, which may be too easy, the precursor alone first goes on depositing at 150 °C in rev-vdW-DF2. Only bare C atoms and chains become graphite, so any other fragments can jam the face, and delay that by over 100 K. RuO3 leaves as fast as its vapour pressure in the model allows at 625 to 650 °C in r²SCAN+rVV10. That rate is an upper bound, and the pressure can be several powers of ten off, so any etching, onset or end of growth there is unsure. Up to 400 °C the film is etched as RuO4 in only some functionals (325 to 400 °C in RPBE), so that may be their error. Near or below the simulated amounts of O*, DFT's layers rebuild the face or react, so their saturation is unsure, and a real face may go on reacting.", "rev-vdW-DF2": 275.0, "r²SCAN+rVV10": 275.0, "optB88-vdW": 275.0, "RPBE": 0.0}, {"member": "Ru(10-15)", "note": "With shared crowding, 0 K. The precursor's own deposition leaves 50 K of rev-vdW-DF2's window if its carbon can also become graphite with no barrier. At 325 °C rev-vdW-DF2 favours solid C after Ru(acac)2(CO)2, by 0.51 eV an atom; and RuO2 after O2, by 0.66 eV an atom. The model keeps such atoms on top, for another dose to remove, so a real film may be less pure, or that solid. In the model all sites are alike, and each fragment and top has the best place that was found, so on this face every site can act as the step's edge, and the terraces have no paths of their own. The precursor's carbon has no sink in the model's main runs, so any that stays shuts the face, and limits the growth by assumption. A lack of deposition by the precursor alone, or a window's upper end, is therefore no sign that it's stable. In the other limit, if its carbon can also become graphite with no barrier, which may be too easy, the precursor alone first goes on depositing at 250 °C in rev-vdW-DF2. Only bare C atoms and chains become graphite, so any other fragments can jam the face, and delay that by over 100 K. RuO2 or RuO3 leaves as fast as its vapour pressure in the model allows at 550 to 650 °C in rev-vdW-DF2; 600 to 650 °C in r²SCAN+rVV10; 525 to 650 °C in optB88-vdW; 400 to 575 °C in RPBE. That rate is an upper bound, and the pressure can be several powers of ten off, so any etching, onset or end of growth there is unsure. Up to 400 °C the film is etched as RuO4 in only some functionals (250 to 400 °C in RPBE), so that may be their error. Near or below the simulated amounts of O*, DFT's layers rebuild the face or react, so their saturation is unsure, and a real face may go on reacting.", "rev-vdW-DF2": 200.0, "r²SCAN+rVV10": 250.0, "optB88-vdW": 200.0, "RPBE": 25.0}], "agreement": {"margin": 25.0, "all methods but RPBE": {"on_each_member's_sign": {"agree": 3, "disagree": 0}, "on_each_pair's_order": {"agree": 0, "disagree": 0, "too_close_to_tell": 3}}, "all methods": {"on_each_member's_sign": {"agree": 0, "disagree": 0, "too_close_to_tell": 3}, "on_each_pair's_order": {"agree": 0, "disagree": 0, "too_close_to_tell": 3}}, "r²SCAN+rVV10 against rev-vdW-DF2": {"on_each_member's_sign": {"agree": 3, "disagree": 0}, "on_each_pair's_order": {"agree": 0, "disagree": 0, "too_close_to_tell": 3}, "mean_difference": 0.0, "mean_absolute_difference_as_percent_of_the_mean_size": 12.5, "mean_absolute_difference_in_changes_between_members_as_percent_of_their_mean_size": 80.0}, "optB88-vdW against rev-vdW-DF2": {"on_each_member's_sign": {"agree": 3, "disagree": 0}, "on_each_pair's_order": {"agree": 2, "disagree": 0, "too_close_to_tell": 1}, "mean_difference": -16.7, "mean_absolute_difference_as_percent_of_the_mean_size": 6.2, "mean_absolute_difference_in_changes_between_members_as_percent_of_their_mean_size": 40.0}, "RPBE against rev-vdW-DF2": {"on_each_member's_sign": {"agree": 0, "disagree": 0, "too_close_to_tell": 3}, "on_each_pair's_order": {"agree": 0, "disagree": 0, "too_close_to_tell": 3}, "mean_difference": -258.0, "mean_absolute_difference_as_percent_of_the_mean_size": 96.9, "mean_absolute_difference_in_changes_between_members_as_percent_of_their_mean_size": 120.0}}}]}